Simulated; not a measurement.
{"reaction": "Ti(CH3CH(CH3)O)4 + CH3 → Ti(CH3CH(CH2)O)(CH3CH(CH3)O)3 + CH4", "what": "Abstraction in the gas: CH3 takes H from C.", "abbreviations": {"CH3CH(CH3)O": "isopropoxide"}, "about": "One reaction of two uncharged molecules in the gas. The first is a precursor for atomic layer or chemical vapour deposition, a fragment of one or the product of its earlier exchanges, and the other a co-reactant, etchant, by-product or radical that it may meet. Such reactions run where doses overlap, and are only analogues of those on a surface. The reaction was listed by rule, so the same pair may react faster in another way, and its molecules may never have been made. Each is taken as a monomer, though some, such as BH3 and many of Al's, dimerise. Formulas show which atoms are joined, and no multiple bonds.", "method": {"program": "PySCF 2.15.1, in Gaussian basis sets with density fitting. Elements beyond Kr have scalar-relativistic core potentials, and lighter ones no relativity.", "search": "The learned potential OrbMol-v2 searched each molecule's shapes, conformers and spins. It sought the path from random guesses with the bonds half made, and by drawing the free molecules together, and followed each saddle down on both sides. Isomers of one complex are taken to interconvert freely.", "structures": "The lowest few forms of each molecule and the lowest path's saddles were relaxed in ωB97X-D3(BJ), in def2-TZVP with def2-SVP on C and H. So were that path's intermediates, and the reactants' complex and the deepest one where the potential binds them by over 34 kJ/mol, in one whole spin. That functional also gave the harmonic vibrations (by finite differences), the dipoles, the Mayer bond orders and the Hirshfeld charges, whose free atoms are spherical, spin-restricted Hartree–Fock ones.", "energies": "Single points on those structures in def2-TZVPD, with no counterpoise correction. ωB97M-V is the main method, and each molecule has the spin that is lowest in it. Open shells are unrestricted, and so is a singlet saddle, pair's complex or molecule with a partly filled d shell, where ωB97X-D3(BJ) finds that lower. Those states were tested for stability only in that functional, from which the others start. The d⁰ molecules of Cr, Ru and Os were tested too, unless a doubt says otherwise, but are taken as open shells only where all four functionals prefer that by 8 kJ/mol or more, since exact exchange favours it. Other singlet molecules are restricted and untested. r²SCAN has no exact exchange, and usually puts barriers too low. Spin–orbit coupling is left out, but for the levels of free O, OH and halogen atoms, which are from separate first-order PBE0 runs in our DFT code.", "thermal_terms": "Ideal gases at 1 bar, of rigid rotors with unscaled harmonic vibrations, each in one conformer. The entropy of modes under about 100 cm⁻¹ is damped by Grimme's formula. All the methods share these terms.", "rates": "Transition-state theory from the free reactants over each saddle, with Eckart's tunnelling. That is in series with their meeting, as hard spheres 5 Å across, and with the products' parting, by detailed balance with such a meeting (or for a single product, with its falling apart at kT/h). They're forward rates, in the limit of high pressure, with any complex in a steady state. An error of 10 kJ/mol changes one eightfold at 300 °C. The shared entropies' error can be tenfold too, and isn't in the spread."}, "known_errors": ["Against measurements on small molecules, ωB97M-V missed three of our five marks. Its reaction enthalpies are off by 7 kJ/mol on average (8%) in 27 cases with no transition metal, which passed, and by 20 (24%) in 14 with one, which missed. Its 16 rates of abstraction are off threefold on average, which passed. Its 12 other rates are off twentyfold, and their changes between like cases by 106%, which missed. The worst are its only two of transition metals: Ti(NMe2)4 with NH3 is ten million times too slow, for no known reason, and Fe(CO)4 with H2, which changes spin, 20,000 times too fast. Its 20 activation energies are off by 7 kJ/mol (42%), which missed. In that order CCSD(T), which lacks that Ti case, is off by 6%, 16%, elevenfold, eightfold and 21%. Four more cases have no calculated rate. Nearly all the rates are of silanes and germanes, and none is of Mo, W, Ru, Rh or Ir, nor of an exchange between centres, a silylation, an addition to an oxo or a transfer of O.", "In 47 random cases with a rate, most of them small, a separate search from other random starts gave one over ten times higher in 1 (2%), by 300,000 times, and over ten times lower in 2.", "DFT refines only the potential's lowest saddle for a stage, unless that fails. "], "molecules": {"Ti(CH3CH(CH3)O)4": {"spin": "singlet", "reacting_bonds": ["C–H 1.10 Å, order 0.96"], "dipole_D": 1.96, "symmetry_number": 1}, "CH3": {"spin": "doublet", "dipole_D": 0.0, "symmetry_number": 6}, "Ti(CH3CH(CH2)O)(CH3CH(CH3)O)3": {"spin": "doublet", "dipole_D": 1.94, "symmetry_number": 1}, "CH4": {"spin": "singlet", "reacting_bonds": ["C–H 1.10 Å, order 1.00"], "dipole_D": 0.0, "symmetry_number": 12}}, "reaction_enthalpy_at_298_K_kJ_mol": {"ωB97M-V": -9.2, "PW6B95-D3(BJ)": -11.0, "PBE0-D3(BJ)": -10.8, "r²SCAN-D4": -11.7, "range": "2.5 kJ/mol, 23% of their mean size", "signs": "agree"}, "of_which_zero_point_kJ_mol": 0.8, "reaction_entropy_at_298_K_J_mol_K": -0.4, "ωB97M-V_reaction_free_energy_at_1_bar_kJ_mol": {"100 °C": -9.1, "200 °C": -9.1, "300 °C": -9.1, "400 °C": -9.1}, "paths": [{"whole_spin": "doublet", "tries": 224, "path": "The lowest found. A lower one may exist.", "stages": [{"saddle_between": "the reactants' complex and the products' complex, by descents on the potential, whose saddle is like this one", "imaginary_mode_cm-1": "1853i", "enthalpy_over_the_free_reactants_at_298_K_kJ_mol": {"ωB97M-V": 50.5, "PW6B95-D3(BJ)": 41.9, "PBE0-D3(BJ)": 36.0, "r²SCAN-D4": 37.0, "range": "14.5 kJ/mol, 35% of their mean size", "signs": "agree"}, "of_which_zero_point_kJ_mol": -2.2, "entropy_at_298_K_J_mol_K": -147.2, "parting": ["C–H 1.34 Å, order 0.51"], "forming": ["C–H 1.36 Å, order 0.54"], "charge_on_the_first_reactants_atoms_e": 0.02, "spin_on_them": 0.51, "structure_Å": "Ti 0.00 0.00 0.00; C 1.85 -1.44 2.73; H 1.12 -1.08 3.48; H 1.35 -2.20 2.11; H 2.68 -1.92 3.27; C 2.34 -0.29 1.87; H 2.82 0.47 2.52; C 3.35 -0.73 0.82; H 4.24 -1.19 1.29; H 3.69 0.12 0.21; H 2.90 -1.48 0.14; O 1.24 0.35 1.25; C -1.33 -2.62 -2.05; H -2.36 -2.34 -1.76; H -1.39 -3.52 -2.69; H -0.89 -1.80 -2.64; C -0.48 -2.88 -0.81; H -0.95 -3.69 -0.22; C 0.94 -3.29 -1.17; H 0.95 -4.21 -1.78; H 1.53 -3.48 -0.26; H 1.43 -2.49 -1.75; O -0.46 -1.73 0.02; C 2.14 2.23 -1.74; H 2.56 2.01 -0.75; H 1.12 3.05 -1.46; H 2.82 2.84 -2.35; C 1.59 1.02 -2.45; H 2.43 0.32 -2.65; C 0.91 1.36 -3.77; H 0.07 2.04 -3.60; H 0.53 0.44 -4.25; H 1.62 1.85 -4.46; O 0.67 0.33 -1.62; C -3.65 0.11 0.47; H -3.30 -0.88 0.16; H -3.60 0.17 1.57; H -4.70 0.24 0.15; C -2.76 1.19 -0.15; H -3.11 2.18 0.20; C -2.78 1.17 -1.67; H -2.45 0.19 -2.05; H -3.80 1.35 -2.05; H -2.11 1.94 -2.08; O -1.43 1.04 0.33; C 0.09 3.87 -1.12; H 0.57 4.75 -0.66; H -0.51 3.28 -0.41; H -0.43 4.10 -2.06"}], "lowest_complexes_found": [{"what": "the reactants' complex", "enthalpy_over_the_free_reactants_at_298_K_kJ_mol": {"ωB97M-V": -6.7, "PW6B95-D3(BJ)": -8.1, "PBE0-D3(BJ)": -6.8, "r²SCAN-D4": -5.5, "range": "2.6 kJ/mol, of values near zero", "signs": "agree"}, "entropy_at_298_K_J_mol_K": -113.8, "parting": ["C–H 1.10 Å, order 0.96"], "forming": ["C–H 2.85 Å, order 0.00"], "charge_on_the_first_reactants_atoms_e": -0.02, "spin_on_them": 0.05}]}], "rates": {"°C": [100, 200, 300, 400], "log10_rate_constant_cm3_per_molecule_and_s": {"ωB97M-V": [-20.1, -18.9, -18.0, -17.3], "PW6B95-D3(BJ)": [-18.9, -17.9, -17.2, -16.6], "PBE0-D3(BJ)": [-18.1, -17.3, -16.7, -16.2], "r²SCAN-D4": [-18.2, -17.4, -16.8, -16.3], "range": [2.0, 1.6, 1.3, 1.1]}, "ωB97M-V_log10_chance_per_collision": [-10.8, -9.7, -8.9, -8.2], "ωB97M-V_limited_at_300_°C_by": "a saddle", "ωB97M-V_tunnelling_factor_at_the_highest_saddle": [14.0, 4.6, 2.7, 2.1]}, "run_times": ["search over shapes, conformers and spins, with the learned potential OrbMol-v2, 2 runs (44 to 45 atoms): 238 to 319 s each on 16 vCPUs (AMD EPYC).", "ωB97X-D3(BJ) relaxations and vibrations, and single points in four functionals, in PySCF, 2 runs (44 to 45 atoms): 8,391 to 21,522 s each on 32 vCPUs (Intel Xeon).", "search over shapes, conformers and spins, with the learned potential OrbMol-v2, 2 runs (4 to 5 atoms): 9 to 13 s each on 4 vCPUs (AMD EPYC, Intel Xeon).", "ωB97X-D3(BJ) relaxations and vibrations, and single points in four functionals, in PySCF, 2 runs (4 to 5 atoms): 15 to 17 s each on 4 vCPUs (AMD EPYC).", "search for a reaction's path, with the learned potential OrbMol-v2 (49 atoms): 2,484 s on 16 vCPUs (AMD EPYC).", "ωB97X-D3(BJ) saddle search and vibrations, and single points in four functionals, in PySCF (49 atoms): 28,910 s on 32 vCPUs (AMD EPYC).", "ωB97X-D3(BJ) relaxation of a complex, its vibrations, and single points in four functionals, in PySCF (49 atoms): 31,571 s on 32 vCPUs (AMD EPYC).", "search for a reaction's path, with the learned potential OrbMol-v2 (49 atoms): 2,534 s on 32 vCPUs (AMD EPYC)."]}